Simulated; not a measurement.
{"material": "Ia-3 Y₂O₃(110) on P-4m2 InGaSb₂(112) [zincblende (110)]", "family": "junctions of semiconductors and insulators", "design": {"substrate": "InGaSb2", "film": "Y2O3", "fit": 1}, "method": "One abrupt interface between two stoichiometric slabs in vacuum, at 0 K, with the film strained to the substrate. Indices are on the axes of each space group's standard setting. Each crystal was relaxed beforehand in r²SCAN+rVV10 in VASP. The learned potential PET-MAD ranked its faces and endings, and with D3 chose the arrangement, and but for magnetic metals and some other magnets set the film's thinning and inner displacements and each slab's far face, which DFT holds as they are. r²SCAN+rVV10 in our DFT code (PAW, 480 eV, dipole correction) relaxed up to 6 Å on each side of the interface, and the same atoms of each slab alone, for up to three pairs of endings. The values are those of the pair with the highest work of separation less the cost of its two cuts, which is the potential's less what the bare slabs gain in DFT. Band edges are those of the unstrained bulk crystals in HSE06, plus any spin–orbit shift from r²SCAN in VASP, lined up by the atoms' potentials in each slab's middle, and followed to the interface along any field there.", "check_against_measurements": {"summary": "The valence offsets were compared with published measurements on 103 pairs, whatever face was measured, and the conduction offsets on 40, many of them derived from measured gaps. They were 0.91 and 0.93 eV off (root mean square). Half of the valence offsets were within 0.38 eV, but 19 missed by over 1 eV, and the worst by 3.9 eV. Sorted afterwards, those with a face that is said to be made neutral by a partly filled plane, or with a warning of a field, did no better than predicting no change, and those with a gap of over 6 eV were about 1.2 eV off. The work and the dipole are unchecked. About a fifth of the library was added after this comparison: most of its magnets, ordered alloys and semimetals, every crystal of over 24 atoms, and those with Pr, Nd or a noble gas.", "properties": {"valence offset": {"bar": "missed, with a mean error in a change of 0.92 eV, against a bar of 0.35 and 1.76 for predicting no change", "least_change_taken_as_resolved": "0.95 eV"}, "conduction offset": {"bar": "missed, with a mean error in a change of 0.70 eV, against a bar of 0.35 and 1.42 for predicting no change", "least_change_taken_as_resolved": "0.95 eV"}}}, "warnings": ["InGaSb₂ is a small ordered cell, which stands for a crystal whose mixed atoms are usually disordered. Its gap and band edges may differ from a random one's by a few tenths of an eV.", "Only those faces of Y₂O₃ that have small cells were tried, so it may have one of lower energy.", "Nothing tests how far the two crystals would react in time, or whether this interface could be grown. Other faces, endings or oxygen contents can give very different values."], "caution": "Some of these results are doubtful; see the notes after them.", "substrate": {"formula": "InGaSb2", "space_group": "P-4m2", "lattice_lengths_A": [4.445, 4.445, 6.388], "face": "(112)", "cells_in_the_ending": 1, "outer_planes_before_relaxing": "InGaSb₂, InGaSb₂ at 2.3 Å", "on_the_relaxed_bare_face": "each element's outermost atom lies at a depth of 0.0 Å for Sb, 0.8 Å for In and 0.9 Å for Ga", "hse06_gap_eV": 0.11, "r2scan_rvv10_gap_without_spin_orbit_coupling_eV": 0.06, "spin_orbit_coupling_included": true, "bare_ionisation_energy_eV": 4.49, "bare_electron_affinity_eV": 4.38}, "film": {"formula": "Y2O3", "space_group": "Ia-3", "lattice_lengths_A": [10.585, 10.585, 10.585], "face": "(110)", "cells_in_the_ending": 1, "outer_planes_before_relaxing": "Y₃O₃, YO₃ at 0.4 Å, YO₃ at 1.9 Å, Y₃O₂ at 2.2 Å", "on_the_relaxed_bare_face": "each element's outermost atom lies at a depth of 0.0 Å for O and 0.1 Å for Y", "note": "The lattice lengths are the unstrained crystal's, and the bare levels the strained film's.", "hse06_gap_eV": 5.68, "r2scan_rvv10_gap_without_spin_orbit_coupling_eV": 4.61, "spin_orbit_coupling_included": true, "bare_ionisation_energy_eV": 6.02, "bare_electron_affinity_eV": 0.35}, "fit": "2 cells of Y₂O₃(110) on 3 of InGaSb₂(112), with [001] along [20-1], in 169.0 Å² and 320 atoms; the film is strained by +3.7% and +2.9% in the plane and −2.4% along its normal", "values": {"valence_offset_eV": -2.55, "conduction_offset_eV": 3.01, "work_of_separation_J_per_m2": 0.52, "shortest_distance_across_A": 2.12, "interface_dipole_eV": -1.02, "alignment": "straddling (type I), with the lower conduction edge in InGaSb₂ and the higher valence edge in InGaSb₂"}, "standard_errors": {"work_of_separation_J_per_m2": 0.01, "valence_offset_eV": 0.2, "conduction_offset_eV": 0.2, "interface_dipole_eV": 0.13, "shortest_distance_across_A": 0.12}, "definitions": {"valence_offset_eV": "The film's valence edge less the substrate's.", "conduction_offset_eV": "The film's conduction edge less the substrate's.", "work_of_separation_J_per_m2": "The energy to part the interface into two relaxed slabs, with the film still strained.", "shortest_distance_across_A": "The shortest distance between an atom of the substrate and one of the film.", "interface_dipole_eV": "How far joining raises the film's levels against the substrate's, from where a common vacuum level puts them.", "standard_errors": "Rough allowances for tied endings, a field in a slab, charge in r²SCAN's bands or a semimetal's gap on the k-mesh. They aren't statistical, and leave out the method's own error."}, "search": ["the learned potential PET-MAD, with D3's dispersion, relaxed 32 placings of 2 pairs of endings, and has a work of separation of 0.57 J/m² for this one", "InGaSb₂ ends, before relaxing and in one cell of its face, in InGaSb₂, InGaSb₂ at 2.3 Å", "Y₂O₃ ends, before relaxing and in one cell of its face, in Y₃O₃, YO₃ at 0.4 Å, YO₃ at 1.9 Å, Y₃O₂ at 2.2 Å", "InGaSb₂'s indices are on its ordered cell's axes, and its (112) is the (110) face of its parent zincblende"], "other_endings": ["in the same DFT with Y₂O₃ ending in YO₃, Y₃O₂ at 0.4 Å, O at 0.6 Å, Y₃O₃ at 2.1 Å, which ranks 0.02 J/m² behind: valence offset −2.96 eV, conduction offset +2.61 eV, dipole −1.28 eV and work of separation 0.50 J/m², with a bare ionisation energy of 6.17 eV for Y₂O₃ and O–Ga nearest across (its joined cell's furthest atom, of Ga, moved 0.92 Å)", "another pair of endings ties with the first, in this ranking or in the potential's alone, so its values could have come first"], "bonding": "shortest distance across 2.12 Å (O–In, the film's atom first); contacts within 1.17 times their covalent radii and 0.7 Å of both atoms' shortest: O–In 1.2 per nm² at 2.12–2.13 Å, Y–Sb 4.7 per nm² at 3.17–3.61 Å, Y–Ga 0.6 per nm² at 3.42 Å, Y–In 0.6 per nm² at 3.83 Å", "structure": {"cell_A": [[6.286, 8.962, 0.0], [-12.571, 8.962, 0.0], [0.0, 0.0, 53.76]], "symbols": "Sb In Ga Sb Sb In Ga Sb Sb In Ga Sb Sb In Ga Sb Sb In Ga Sb Sb In Ga Sb Sb In Ga Sb Sb In Ga Sb Sb In Ga Sb Sb In Ga Sb Sb In Ga Sb Sb In Ga Sb Sb In Ga Sb Sb In Ga Sb Sb In Ga Sb Sb In Ga Sb Sb In Ga Sb Sb In Ga Sb Sb In Ga Sb Sb In Ga Sb Sb In Ga Sb Sb In Ga Sb Sb In Ga Sb Sb In Ga Sb Sb In Ga Sb Sb In Ga Sb Sb In Ga Sb Sb In Ga Sb Sb In Ga Sb Sb In Ga Sb O Y O O Y Y O O Y O Y O O O Y Y O O O Y O Y O O Y Y O O Y O Y O O O Y Y O O O Y O Y O O Y Y O O Y O Y O O O Y Y O O O Y O Y O O Y Y O O Y O Y O O O Y Y O O O Y O Y O O Y Y O O Y O Y O O O Y Y O O O Y O Y O O Y Y O O Y O Y O O O Y Y O O O Y O Y O O Y Y O O Y O Y O O O Y Y O O O Y O Y O O Y Y O O Y O Y O O O Y Y O O O Y O Y O O Y Y O O Y O Y O O O Y Y O O O Y O Y O O Y Y O O Y O Y O O O Y Y O O O Y", "substrate_atoms": 120, "positions_from_the_learned_potential_A": [[-11.08, 8.56, 6.92], [-3.61, 10.96, 7.76], [-3.58, 15.37, 7.83], [-5.01, 13.28, 7.07], [-7.8, 6.37, 9.45], [-6.2, 17.65, 9.4], [-6.25, 13.16, 9.45], [-1.53, 11.01, 9.61], [-4.71, 13.11, 11.66], [-3.14, 15.43, 11.74], [-3.14, 10.95, 11.74], [-11.0, 8.79, 11.81], [-1.57, 10.91, 13.9], [-6.29, 13.23, 13.98], [-6.29, 17.71, 13.98], [-7.86, 6.58, 14.05], [-11.0, 8.7, 16.14], [-3.14, 11.02, 16.22], [-3.14, 15.5, 16.22], [-4.71, 13.34, 16.29], [-7.86, 6.5, 18.38], [-6.29, 17.78, 18.46], [-6.29, 13.3, 18.46], [-1.57, 11.14, 18.54], [-4.71, 13.26, 20.62], [-3.14, 15.57, 20.7], [-3.14, 11.09, 20.7], [-11.0, 8.93, 20.78], [-1.64, 11.02, 22.91], [-6.24, 13.33, 22.97], [-6.27, 17.83, 22.96], [-7.79, 6.72, 22.97], [-11.06, 8.75, 25.21], [-3.07, 11.06, 25.37], [-9.33, 6.74, 25.12], [-4.55, 13.47, 25.23], [-8.06, 6.65, 27.47], [-6.4, 9.02, 27.77], [-6.7, 13.45, 26.73], [-1.58, 11.19, 27.85], [1.5, 8.56, 6.92], [-9.89, 10.96, 7.76], [2.7, 6.4, 7.83], [1.28, 4.32, 7.07], [-7.8, 15.33, 9.45], [0.08, 8.69, 9.4], [0.04, 4.2, 9.45], [-7.81, 11.01, 9.61], [1.57, 4.15, 11.66], [3.14, 6.47, 11.74], [-9.43, 10.95, 11.74], [1.57, 8.79, 11.81], [-7.86, 10.91, 13.9], [0.0, 4.26, 13.98], [-0.0, 8.74, 13.98], [-7.86, 15.54, 14.05], [1.57, 8.7, 16.14], [-9.43, 11.02, 16.22], [3.14, 6.54, 16.22], [1.57, 4.38, 16.29], [-7.86, 15.46, 18.38], [-0.0, 8.82, 18.46], [0.0, 4.34, 18.46], [-7.86, 11.14, 18.54], [1.57, 4.29, 20.62], [3.14, 6.61, 20.7], [-9.43, 11.09, 20.7], [1.57, 8.93, 20.78], [-7.84, 11.02, 22.84], [-0.05, 4.4, 22.89], [-0.06, 8.88, 22.87], [-7.81, 15.66, 22.98], [1.57, 8.82, 24.97], [-9.47, 11.05, 25.11], [3.18, 6.7, 25.11], [1.67, 4.5, 25.09], [4.39, 6.52, 27.42], [-6.34, 17.6, 27.6], [-0.35, 4.42, 26.72], [-7.98, 11.31, 27.43], [-4.79, 8.56, 6.92], [2.68, 10.96, 7.76], [-3.58, 6.4, 7.83], [-5.01, 4.32, 7.07], [-1.52, 6.37, 9.45], [-6.2, 8.69, 9.4], [0.04, 13.16, 9.45], [-1.53, 2.04, 9.61], [-4.71, 4.15, 11.66], [-3.14, 6.47, 11.74], [3.14, 10.95, 11.74], [-4.71, 8.79, 11.81], [-1.57, 1.94, 13.9], [0.0, 13.23, 13.98], [-6.29, 8.74, 13.98], [-1.57, 6.58, 14.05], [-4.71, 8.7, 16.14], [3.14, 11.02, 16.22], [-3.14, 6.54, 16.22], [-4.71, 4.38, 16.29], [-1.57, 6.5, 18.38], [-6.29, 8.82, 18.46], [0.0, 13.3, 18.46], [-1.57, 2.17, 18.54], [-4.71, 4.29, 20.62], [-3.14, 6.61, 20.7], [3.14, 11.09, 20.7], [-4.71, 8.93, 20.78], [-1.58, 2.05, 22.84], [-0.01, 13.3, 22.92], [-6.23, 8.89, 23.01], [-1.63, 6.72, 23.04], [-4.8, 8.84, 25.32], [3.22, 11.06, 25.22], [-3.23, 6.71, 25.23], [-4.69, 4.44, 25.23], [-1.83, 6.44, 27.49], [-0.47, 8.82, 26.83], [-0.47, 13.37, 26.85], [-1.54, 2.25, 27.53], [5.07, 8.83, 46.84], [-0.02, 10.74, 46.63], [2.15, 10.98, 46.77], [-1.6, 6.04, 46.59], [2.9, 8.81, 46.46], [-0.31, 4.29, 46.45], [0.91, 2.37, 46.54], [-6.0, 6.64, 46.25], [-6.85, 15.76, 46.31], [0.5, 8.72, 46.25], [-0.44, 1.1, 45.17], [0.77, 5.38, 44.99], [0.28, 11.96, 44.9], [-1.36, 3.3, 44.89], [-3.65, 2.91, 44.8], [-9.98, 7.31, 44.9], [-4.04, 5.17, 44.68], [3.57, 9.69, 44.59], [-5.92, 16.9, 44.65], [-6.36, 5.29, 44.59], [-9.1, 8.76, 43.28], [-0.06, 4.13, 43.14], [0.54, 1.84, 43.2], [3.65, 6.86, 43.03], [-6.6, 15.47, 42.95], [-0.32, 10.99, 42.93], [-1.13, 6.17, 42.88], [1.96, 11.19, 42.71], [2.58, 8.89, 42.73], [-1.0, 13.23, 42.64], [-9.97, 7.79, 41.35], [-4.15, 5.09, 41.3], [-1.03, 3.39, 41.3], [-6.06, 16.83, 41.19], [-0.13, 1.18, 41.13], [-6.4, 5.7, 41.13], [3.9, 9.73, 41.07], [-10.33, 10.03, 40.96], [1.72, 7.63, 40.96], [-3.25, 3.0, 40.91], [1.98, 4.38, 39.62], [-3.26, 6.33, 39.53], [-4.04, 15.46, 39.54], [1.73, 10.84, 39.39], [-0.32, 4.27, 39.3], [2.82, 8.75, 39.31], [3.9, 6.66, 39.22], [0.25, 2.04, 39.07], [-9.96, 11.17, 39.08], [-2.63, 4.16, 38.99], [-6.82, 5.54, 37.7], [3.91, 9.87, 37.65], [-6.03, 16.43, 37.65], [1.73, 7.77, 37.54], [-9.94, 7.35, 37.48], [-3.68, 2.84, 37.48], [-10.3, 9.63, 37.42], [0.38, 5.14, 37.31], [0.36, 12.4, 37.31], [-0.11, 0.74, 37.26], [-2.8, 4.29, 35.96], [3.05, 8.61, 35.88], [-5.75, 6.31, 35.88], [0.5, 2.36, 35.74], [-0.32, 10.99, 35.65], [-6.61, 15.47, 35.65], [2.0, 10.65, 35.56], [-4.33, 15.67, 35.42], [-0.56, 4.4, 35.43], [5.3, 8.73, 35.34], [-3.66, 3.33, 34.04], [-10.42, 9.54, 34.0], [2.09, 7.86, 34.01], [0.2, 12.37, 33.9], [-6.42, 5.66, 33.83], [-0.12, 1.23, 33.84], [0.78, 5.26, 33.82], [-4.04, 5.58, 33.64], [-1.4, 3.13, 33.71], [-9.54, 7.46, 33.61], [5.16, 8.84, 32.25], [-0.14, 10.81, 32.22], [2.2, 10.95, 32.31], [-1.37, 6.33, 32.1], [2.79, 8.76, 31.95], [-0.23, 4.26, 31.94], [0.77, 2.16, 31.94], [-6.02, 6.52, 31.78], [-6.85, 15.6, 31.79], [0.51, 8.63, 31.63], [-0.71, 1.16, 30.5], [0.86, 5.52, 30.38], [0.28, 12.01, 30.45], [-1.57, 3.19, 30.66], [-3.66, 2.87, 30.29], [-9.9, 7.25, 30.23], [-4.15, 5.11, 30.23], [3.45, 9.7, 30.12], [-5.56, 17.38, 29.57], [-6.38, 5.09, 30.16], [-4.36, 8.83, 46.84], [-9.45, 10.74, 46.63], [-7.28, 10.98, 46.77], [-4.75, 15.01, 46.59], [-6.53, 8.81, 46.46], [-3.46, 13.25, 46.45], [-2.23, 11.33, 46.54], [3.43, 6.64, 46.25], [-3.71, 6.8, 46.31], [-8.93, 8.72, 46.25], [-3.59, 10.06, 45.17], [-2.37, 14.34, 44.99], [-9.15, 11.96, 44.9], [-4.5, 12.26, 44.89], [-6.79, 11.87, 44.8], [-0.55, 7.31, 44.9], [-7.18, 14.13, 44.68], [-5.86, 9.69, 44.59], [-2.77, 7.94, 44.65], [3.07, 5.29, 44.59], [0.33, 8.76, 43.28], [-3.2, 13.1, 43.14], [-2.6, 10.8, 43.2], [-5.78, 6.86, 43.03], [-3.45, 6.51, 42.95], [-9.75, 10.99, 42.93], [-4.28, 15.14, 42.88], [-7.47, 11.19, 42.71], [-6.84, 8.89, 42.73], [2.14, 4.27, 42.64], [-0.54, 7.79, 41.35], [-7.3, 14.05, 41.3], [-4.17, 12.35, 41.3], [-2.92, 7.87, 41.19], [-3.28, 10.14, 41.13], [3.03, 5.7, 41.13], [-5.53, 9.73, 41.07], [-0.91, 10.03, 40.96], [-7.71, 7.63, 40.96], [-6.39, 11.96, 40.91], [-1.16, 13.34, 39.62], [-6.4, 15.29, 39.53], [-0.9, 6.5, 39.54], [-7.69, 10.84, 39.39], [-3.47, 13.23, 39.3], [-6.61, 8.75, 39.31], [-5.53, 6.66, 39.22], [-2.89, 11.0, 39.07], [-0.53, 11.17, 39.08], [-5.77, 13.12, 38.99], [2.6, 5.54, 37.7], [-5.51, 9.87, 37.65], [-2.89, 7.47, 37.65], [-7.69, 7.77, 37.54], [-0.52, 7.35, 37.48], [-6.82, 11.8, 37.48], [-0.87, 9.63, 37.42], [-2.76, 14.11, 37.31], [-9.06, 12.4, 37.31], [-3.25, 9.71, 37.26], [-5.95, 13.25, 35.96], [-6.38, 8.61, 35.88], [3.68, 6.31, 35.88], [-2.65, 11.32, 35.74], [-9.75, 10.99, 35.65], [-3.47, 6.51, 35.65], [-7.43, 10.65, 35.56], [-1.19, 6.7, 35.42], [-3.7, 13.36, 35.43], [-4.13, 8.73, 35.34], [-6.82, 12.24, 34.05], [-1.02, 9.55, 34.0], [-7.34, 7.89, 33.95], [-9.19, 12.34, 33.91], [3.0, 5.65, 33.85], [-3.28, 10.19, 33.83], [-2.41, 14.23, 33.78], [-7.18, 14.52, 33.65], [-4.57, 12.11, 33.69], [-0.1, 7.47, 33.65], [-4.41, 8.96, 32.27], [-9.58, 10.82, 32.21], [-7.19, 10.91, 32.24], [-4.59, 15.41, 31.98], [-6.63, 8.71, 31.92], [-3.47, 13.17, 31.91], [-2.39, 11.14, 31.93], [3.39, 6.53, 31.79], [-3.65, 6.67, 31.66], [-8.94, 8.62, 31.54], [-3.72, 10.02, 30.45], [-2.28, 14.47, 30.55], [-9.19, 12.16, 30.58], [-4.71, 12.06, 30.5], [-6.86, 11.94, 30.31], [-0.55, 7.28, 30.34], [-7.19, 14.08, 30.32], [-5.89, 9.42, 29.78], [-2.55, 8.16, 30.26], [3.04, 5.2, 30.11]], "relaxed_positions_A": [[-11.08, 8.56, 6.92], [-3.61, 10.96, 7.76], [-3.58, 15.37, 7.83], [-5.01, 13.28, 7.07], [-7.8, 6.37, 9.45], [-6.2, 17.65, 9.4], [-6.25, 13.16, 9.45], [-1.53, 11.01, 9.61], [-4.71, 13.11, 11.66], [-3.14, 15.43, 11.74], [-3.14, 10.95, 11.74], [-11.0, 8.79, 11.81], [-1.57, 10.91, 13.9], [-6.29, 13.23, 13.98], [-6.29, 17.71, 13.98], [-7.86, 6.58, 14.05], [-11.0, 8.7, 16.14], [-3.14, 11.02, 16.22], [-3.14, 15.5, 16.22], [-4.71, 13.34, 16.29], [-7.86, 6.5, 18.38], [-6.29, 17.78, 18.46], [-6.29, 13.3, 18.46], [-1.57, 11.14, 18.54], [-4.71, 13.26, 20.62], [-3.14, 15.57, 20.7], [-3.14, 11.09, 20.7], [-11.0, 8.93, 20.78], [-1.65, 11.03, 22.91], [-6.24, 13.33, 22.97], [-6.26, 17.83, 22.96], [-7.78, 6.73, 22.97], [-11.05, 8.76, 25.21], [-3.1, 11.07, 25.36], [-9.33, 6.74, 25.12], [-4.57, 13.5, 25.27], [-8.08, 6.65, 27.49], [-6.45, 9.01, 27.78], [-6.73, 13.49, 26.78], [-1.6, 11.22, 27.82], [1.5, 8.56, 6.92], [-9.89, 10.96, 7.76], [2.7, 6.4, 7.83], [1.28, 4.32, 7.07], [-7.8, 15.33, 9.45], [0.08, 8.69, 9.4], [0.04, 4.2, 9.45], [-7.81, 11.01, 9.61], [1.57, 4.15, 11.66], [3.14, 6.47, 11.74], [-9.43, 10.95, 11.74], [1.57, 8.79, 11.81], [-7.86, 10.91, 13.9], [0.0, 4.26, 13.98], [0.0, 8.74, 13.98], [-7.86, 15.54, 14.05], [1.57, 8.7, 16.14], [-9.43, 11.02, 16.22], [3.14, 6.54, 16.22], [1.57, 4.38, 16.29], [-7.86, 15.46, 18.38], [0.0, 8.82, 18.46], [0.0, 4.34, 18.46], [-7.86, 11.14, 18.54], [1.57, 4.29, 20.62], [3.14, 6.61, 20.7], [-9.43, 11.09, 20.7], [1.57, 8.93, 20.78], [-7.84, 11.02, 22.84], [-0.04, 4.39, 22.9], [-0.06, 8.9, 22.87], [-7.8, 15.67, 22.97], [1.56, 8.82, 24.98], [-9.47, 11.07, 25.1], [3.18, 6.71, 25.09], [1.68, 4.52, 25.11], [4.34, 6.58, 27.44], [-6.35, 17.63, 27.59], [-0.37, 4.43, 26.72], [-8.02, 11.33, 27.45], [-4.79, 8.56, 6.92], [2.68, 10.96, 7.76], [-3.58, 6.4, 7.83], [-5.01, 4.32, 7.07], [-1.52, 6.37, 9.45], [-6.2, 8.69, 9.4], [0.04, 13.16, 9.45], [-1.53, 2.04, 9.61], [-4.71, 4.15, 11.66], [-3.14, 6.47, 11.74], [3.14, 10.95, 11.74], [-4.71, 8.79, 11.81], [-1.57, 1.94, 13.9], [0.0, 13.23, 13.98], [-6.29, 8.74, 13.98], [-1.57, 6.58, 14.05], [-4.71, 8.7, 16.14], [3.14, 11.02, 16.22], [-3.14, 6.54, 16.22], [-4.71, 4.38, 16.29], [-1.57, 6.5, 18.38], [-6.29, 8.82, 18.46], [0.0, 13.3, 18.46], [-1.57, 2.17, 18.54], [-4.71, 4.29, 20.62], [-3.14, 6.61, 20.7], [3.14, 11.09, 20.7], [-4.71, 8.93, 20.78], [-1.58, 2.05, 22.84], [-0.01, 13.31, 22.92], [-6.22, 8.9, 23.01], [-1.61, 6.72, 23.02], [-4.82, 8.85, 25.34], [3.22, 11.07, 25.21], [-3.21, 6.75, 25.18], [-4.66, 4.47, 25.23], [-1.87, 6.44, 27.47], [-0.47, 8.83, 26.86], [-0.44, 13.39, 26.84], [-1.56, 2.27, 27.54], [5.06, 8.82, 46.84], [-0.02, 10.73, 46.62], [2.15, 10.97, 46.77], [-1.61, 6.03, 46.59], [2.9, 8.8, 46.46], [-0.32, 4.28, 46.45], [0.9, 2.36, 46.54], [-6.0, 6.63, 46.25], [-6.86, 15.75, 46.31], [0.5, 8.71, 46.24], [-0.45, 1.09, 45.17], [0.77, 5.37, 44.99], [0.28, 11.94, 44.9], [-1.37, 3.28, 44.89], [-3.66, 2.9, 44.8], [-9.98, 7.3, 44.9], [-4.04, 5.16, 44.68], [3.56, 9.68, 44.58], [-5.92, 16.89, 44.65], [-6.36, 5.27, 44.58], [-9.11, 8.75, 43.27], [-0.06, 4.12, 43.14], [0.54, 1.83, 43.2], [3.64, 6.85, 43.02], [-6.6, 15.46, 42.95], [-0.32, 10.97, 42.93], [-1.14, 6.16, 42.88], [1.95, 11.18, 42.71], [2.58, 8.88, 42.73], [-1.01, 13.22, 42.64], [-9.97, 7.78, 41.35], [-4.16, 5.08, 41.3], [-1.03, 3.38, 41.3], [-6.06, 16.82, 41.19], [-0.14, 1.17, 41.13], [-6.4, 5.69, 41.13], [3.9, 9.72, 41.07], [-10.34, 10.02, 40.96], [1.72, 7.62, 40.96], [-3.26, 2.99, 40.91], [1.98, 4.36, 39.62], [-3.27, 6.32, 39.53], [-4.04, 15.45, 39.54], [1.73, 10.83, 39.39], [-0.33, 4.26, 39.3], [2.81, 8.74, 39.3], [3.9, 6.65, 39.22], [0.25, 2.03, 39.07], [-9.96, 11.16, 39.08], [-2.63, 4.15, 38.99], [-6.83, 5.53, 37.7], [3.91, 9.86, 37.64], [-6.03, 16.42, 37.64], [1.73, 7.75, 37.54], [-9.95, 7.34, 37.48], [-3.68, 2.83, 37.48], [-10.31, 9.62, 37.42], [0.38, 5.13, 37.31], [0.36, 12.39, 37.31], [-0.11, 0.73, 37.25], [-2.81, 4.27, 35.96], [3.05, 8.6, 35.88], [-5.75, 6.3, 35.88], [0.49, 2.35, 35.74], [-0.33, 10.98, 35.65], [-6.61, 15.46, 35.65], [1.99, 10.64, 35.56], [-4.33, 15.65, 35.42], [-0.56, 4.39, 35.42], [5.29, 8.72, 35.34], [-3.67, 3.32, 34.04], [-10.43, 9.53, 34.01], [2.1, 7.85, 34.0], [0.2, 12.35, 33.89], [-6.42, 5.65, 33.84], [-0.11, 1.22, 33.85], [0.78, 5.25, 33.81], [-4.05, 5.57, 33.65], [-1.4, 3.12, 33.71], [-9.54, 7.44, 33.61], [5.17, 8.82, 32.26], [-0.14, 10.79, 32.22], [2.19, 10.93, 32.31], [-1.37, 6.32, 32.11], [2.79, 8.75, 31.96], [-0.24, 4.24, 31.95], [0.77, 2.15, 31.96], [-6.02, 6.51, 31.78], [-6.86, 15.58, 31.79], [0.51, 8.61, 31.63], [-0.68, 1.14, 30.52], [0.85, 5.5, 30.38], [0.28, 11.99, 30.44], [-1.56, 3.16, 30.67], [-3.66, 2.85, 30.3], [-9.91, 7.24, 30.23], [-4.16, 5.09, 30.25], [3.46, 9.68, 30.12], [-5.56, 17.4, 29.55], [-6.38, 5.09, 30.18], [-4.37, 8.82, 46.84], [-9.45, 10.73, 46.62], [-7.28, 10.97, 46.77], [-4.75, 15.0, 46.59], [-6.53, 8.8, 46.46], [-3.46, 13.24, 46.45], [-2.24, 11.32, 46.54], [3.43, 6.63, 46.25], [-3.72, 6.79, 46.31], [-8.93, 8.71, 46.24], [-3.59, 10.05, 45.17], [-2.38, 14.33, 44.99], [-9.15, 11.94, 44.9], [-4.51, 12.25, 44.89], [-6.8, 11.86, 44.8], [-0.56, 7.3, 44.9], [-7.18, 14.12, 44.68], [-5.86, 9.68, 44.58], [-2.78, 7.93, 44.65], [3.07, 5.27, 44.58], [0.32, 8.75, 43.27], [-3.21, 13.08, 43.14], [-2.6, 10.79, 43.2], [-5.78, 6.85, 43.02], [-3.46, 6.5, 42.95], [-9.75, 10.97, 42.93], [-4.28, 15.12, 42.88], [-7.47, 11.18, 42.71], [-6.85, 8.88, 42.73], [2.13, 4.26, 42.64], [-0.55, 7.78, 41.35], [-7.3, 14.04, 41.3], [-4.18, 12.34, 41.3], [-2.92, 7.86, 41.19], [-3.28, 10.13, 41.13], [3.03, 5.69, 41.13], [-5.53, 9.72, 41.07], [-0.91, 10.02, 40.96], [-7.71, 7.62, 40.96], [-6.4, 11.95, 40.91], [-1.17, 13.33, 39.62], [-6.41, 15.28, 39.53], [-0.9, 6.48, 39.54], [-7.7, 10.83, 39.39], [-3.47, 13.22, 39.3], [-6.62, 8.74, 39.3], [-5.53, 6.65, 39.22], [-2.9, 10.99, 39.07], [-0.53, 11.16, 39.08], [-5.78, 13.11, 38.99], [2.6, 5.53, 37.7], [-5.52, 9.86, 37.64], [-2.89, 7.46, 37.64], [-7.7, 7.75, 37.54], [-0.52, 7.34, 37.48], [-6.83, 11.79, 37.48], [-0.88, 9.62, 37.42], [-2.76, 14.09, 37.31], [-9.07, 12.39, 37.31], [-3.26, 9.69, 37.25], [-5.95, 13.24, 35.96], [-6.38, 8.6, 35.88], [3.68, 6.3, 35.88], [-2.65, 11.31, 35.74], [-9.76, 10.98, 35.65], [-3.47, 6.5, 35.65], [-7.44, 10.64, 35.56], [-1.19, 6.69, 35.42], [-3.7, 13.35, 35.42], [-4.14, 8.72, 35.34], [-6.82, 12.24, 34.06], [-1.02, 9.54, 34.0], [-7.34, 7.87, 33.95], [-9.2, 12.33, 33.91], [2.99, 5.64, 33.85], [-3.28, 10.18, 33.84], [-2.42, 14.22, 33.78], [-7.19, 14.5, 33.65], [-4.57, 12.1, 33.69], [-0.09, 7.46, 33.66], [-4.42, 8.94, 32.27], [-9.58, 10.79, 32.23], [-7.19, 10.88, 32.26], [-4.6, 15.4, 31.99], [-6.64, 8.69, 31.94], [-3.46, 13.16, 31.92], [-2.39, 11.13, 31.94], [3.39, 6.51, 31.79], [-3.66, 6.66, 31.67], [-8.94, 8.61, 31.55], [-3.73, 10.0, 30.47], [-2.28, 14.46, 30.56], [-9.17, 12.14, 30.61], [-4.71, 12.04, 30.52], [-6.85, 11.92, 30.34], [-0.56, 7.26, 30.35], [-7.2, 14.07, 30.3], [-5.91, 9.43, 29.78], [-2.56, 8.14, 30.26], [3.03, 5.17, 30.11]], "largest_force_eV_per_A": 0.045}, "notes_on_the_results": {"warnings": ["r²SCAN inverts InGaSb₂'s bands, at least with spin–orbit coupling, so its shifts are those of its p and s levels at Γ, which were told apart once beforehand. Its edges are less sure for that.", "In the slab of Y₂O₃, the elements' potentials have shifted from the bulk's by amounts that differ by 0.25 eV, and their mean places its edges."]}, "run_times": ["structure search with the learned potential PET-MAD and D3 (320 atoms): 1,171 s on 16 vCPUs (AMD EPYC).", "r²SCAN+rVV10 potentials and edges of a bulk crystal in our DFT code, 2 runs (4 to 40 atoms): 4 to 9 s each on 16 vCPUs (AMD EPYC).", "HSE06 band edges of a bulk crystal in our DFT code (4 atoms): 6 s on 16 vCPUs (AMD EPYC).", "HSE06 band edges of a bulk crystal in our DFT code (40 atoms): 12 s on 60 vCPUs (AMD EPYC).", "r²SCAN+rVV10 relaxation of a slab in our DFT code, 2 runs (320 atoms): 1,125 to 2,796 s each on 60 vCPUs (Intel Xeon).", "r²SCAN+rVV10 single point of a slab in our DFT code, 2 runs (320 atoms): 360 to 614 s each on 60 vCPUs (Intel Xeon).", "r²SCAN+rVV10 relaxation of a slab in our DFT code, 3 runs (120 to 200 atoms): 214 to 234 s each on 16 vCPUs (AMD EPYC).", "r²SCAN+rVV10 single point of a slab in our DFT code, 3 runs (120 to 200 atoms): 95 to 175 s each on 16 vCPUs (AMD EPYC, Intel Xeon)."]}